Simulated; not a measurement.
{"material": "Pca2₁ HfO₂(110) on R-3m KHoS₂(10-14)", "family": "junctions of semiconductors and insulators", "design": {"substrate": "KHoS2", "film": "HfO2 Pca2_1", "fit": 1}, "method": "One abrupt interface between two stoichiometric slabs in vacuum, at 0 K, with the film strained to the substrate. Indices are on the axes of each space group's standard setting. Each crystal was relaxed beforehand in r²SCAN+rVV10 in VASP. The learned potential PET-MAD ranked its faces and endings, and with D3 chose the arrangement, and but for magnetic metals and some other magnets set the film's thinning and inner displacements and each slab's far face, which DFT holds as they are. r²SCAN+rVV10 in our DFT code (PAW, 480 eV, dipole correction) relaxed up to 6 Å on each side of the interface, and the same atoms of each slab alone, for up to three pairs of endings. The values are those of the pair with the highest work of separation less the cost of its two cuts, which is the potential's less what the bare slabs gain in DFT. Band edges are those of the unstrained bulk crystals in HSE06, plus any spin–orbit shift from r²SCAN in VASP, lined up by the atoms' potentials in each slab's middle, and followed to the interface along any field there.", "check_against_measurements": {"summary": "The valence offsets were compared with published measurements on 103 pairs, whatever face was measured, and the conduction offsets on 40, many of them derived from measured gaps. They were 0.91 and 0.93 eV off (root mean square). Half of the valence offsets were within 0.38 eV, but 19 missed by over 1 eV, and the worst by 3.9 eV. Sorted afterwards, those with a face that is said to be made neutral by a partly filled plane, or with a warning of a field, did no better than predicting no change, and those with a gap of over 6 eV were about 1.2 eV off. The work and the dipole are unchecked. About a fifth of the library was added after this comparison: most of its magnets, ordered alloys and semimetals, every crystal of over 24 atoms, and those with Pr, Nd or a noble gas.", "properties": {"valence offset": {"bar": "missed, with a mean error in a change of 0.92 eV, against a bar of 0.35 and 1.76 for predicting no change", "least_change_taken_as_resolved": "0.95 eV"}, "conduction offset": {"bar": "missed, with a mean error in a change of 0.70 eV, against a bar of 0.35 and 1.42 for predicting no change", "least_change_taken_as_resolved": "0.95 eV"}}}, "known_limit": "Where our DFT code holds a lanthanide's 4f shell in the core, it uses pslibrary's PAW files with an added f projector. That projector was set by agreement with VASP, so a repeat in VASP isn't wholly independent.", "warnings": ["The 4f electrons of Ho are held in the core, as for a trivalent atom, by pslibrary's PAW files with an added f projector that was set by agreement with VASP.", "Nothing tests how far the two crystals would react in time, or whether this interface could be grown. Other faces, endings or oxygen contents can give very different values."], "caution": "Some of these results are doubtful; see the notes after them.", "substrate": {"formula": "KHoS2", "space_group": "R-3m", "lattice_lengths_A": [4.0, 4.0, 21.816], "face": "(10-14)", "cells_in_the_ending": 1, "outer_planes_before_relaxing": "KHoS, S at 0.4 Å, KHoS at 3.0 Å", "on_the_relaxed_bare_face": "each element's outermost atom lies at a depth of 0.0 Å for K, 0.0 Å for S and 0.4 Å for Ho", "hse06_gap_eV": 3.18, "r2scan_rvv10_gap_without_spin_orbit_coupling_eV": 2.65, "spin_orbit_coupling_included": true, "bare_ionisation_energy_eV": 5.36, "bare_electron_affinity_eV": 2.18}, "film": {"formula": "HfO2", "space_group": "Pca2_1", "lattice_lengths_A": [5.223, 5.015, 5.037], "face": "(110)", "cells_in_the_ending": 1, "outer_planes_before_relaxing": "HfO₃, Hf at 0.4 Å, O at 0.9 Å, O at 1.3 Å", "on_the_relaxed_bare_face": "each element's outermost atom lies at a depth of 0.0 Å for O and 0.4 Å for Hf", "note": "The lattice lengths are the unstrained crystal's, and the bare levels the strained film's.", "hse06_gap_eV": 6.04, "r2scan_rvv10_gap_without_spin_orbit_coupling_eV": 4.95, "spin_orbit_coupling_included": true, "bare_ionisation_energy_eV": 7.03, "bare_electron_affinity_eV": 0.99}, "fit": "3 cells of HfO₂(110) on 3 of KHoS₂(10-14), with [1-11] along [20-2-1], in 103.4 Å² and 264 atoms; the film is strained by −1.9% and −3.7% in the plane and +2.3% along its normal", "values": {"valence_offset_eV": -2.12, "conduction_offset_eV": 0.74, "work_of_separation_J_per_m2": 1.17, "shortest_distance_across_A": 2.1, "interface_dipole_eV": -0.46, "alignment": "straddling (type I), with the lower conduction edge in KHoS₂ and the higher valence edge in KHoS₂"}, "standard_errors": {}, "definitions": {"valence_offset_eV": "The film's valence edge less the substrate's.", "conduction_offset_eV": "The film's conduction edge less the substrate's.", "work_of_separation_J_per_m2": "The energy to part the interface into two relaxed slabs, with the film still strained.", "shortest_distance_across_A": "The shortest distance between an atom of the substrate and one of the film.", "interface_dipole_eV": "How far joining raises the film's levels against the substrate's, from where a common vacuum level puts them."}, "search": ["the learned potential PET-MAD, with D3's dispersion, relaxed 32 placings of 2 pairs of endings, and has a work of separation of 1.21 J/m² for this one", "KHoS₂ ends, before relaxing and in one cell of its face, in KHoS, S at 0.4 Å, KHoS at 3.0 Å", "HfO₂ ends, before relaxing and in one cell of its face, in HfO₃, Hf at 0.4 Å, O at 0.9 Å, O at 1.3 Å", "the potential has no spin, and was given Y in place of Ho"], "other_endings": ["in the same DFT with HfO₂ ending in O, Hf₂O at 0.6 Å, O₂ at 0.9 Å, HfO₃ at 2.4 Å, which ranks 0.05 J/m² behind: valence offset −1.77 eV, conduction offset +1.09 eV, dipole +0.10 eV and work of separation 0.97 J/m², with a bare ionisation energy of 7.23 eV for HfO₂ and O–Ho nearest across (its joined cell's furthest atom, of O, moved 1.94 Å; less sure, for a rearranged joined cell and the start of a reaction or of mixing)"], "bonding": "shortest distance across 2.10 Å (O–Ho, the film's atom first); contacts within 1.17 times their covalent radii and 0.7 Å of both atoms' shortest: O–Ho 2.9 per nm² at 2.10–2.23 Å, Hf–S 3.9 per nm² at 2.61–3.13 Å, O–K 2.9 per nm² at 2.67–3.13 Å, Hf–K 1.0 per nm² at 3.41 Å", "structure": {"cell_A": [[0.0, 8.615, 0.0], [-11.999, 0.0, 0.0], [0.0, 0.0, 51.2]], "symbols": "S K Ho S S K Ho S S K Ho S S K Ho S S K Ho S S K Ho S S K Ho S S K Ho S S K Ho S S K Ho S S K Ho S S K Ho S S K Ho S S K Ho S S K Ho S S K Ho S S K Ho S S K Ho S S K Ho S S K Ho S S K Ho S O O O Hf Hf O O Hf Hf O O O O O O Hf Hf O O Hf Hf O O O O O O Hf Hf O O Hf Hf O O O O O O Hf Hf O O Hf Hf O O O O O O Hf Hf O O Hf Hf O O O O O O Hf Hf O O Hf Hf O O O O O O Hf Hf O O Hf Hf O O O O O O Hf Hf O O Hf Hf O O O O O O Hf Hf O O Hf Hf O O O O O O Hf Hf O O Hf Hf O O O O O O Hf Hf O O Hf Hf O O O O O O Hf Hf O O Hf Hf O O O O O O Hf Hf O O Hf Hf O O O O O O Hf Hf O O Hf Hf O O O O O O Hf Hf O O Hf Hf O O O", "substrate_atoms": 84, "positions_from_the_learned_potential_A": [[-6.0, 8.48, 6.82], [-3.99, 6.0, 6.83], [-4.0, 1.61, 7.21], [-6.0, 3.52, 7.18], [-4.0, 1.72, 9.86], [-6.0, 7.89, 9.93], [-6.0, 3.64, 9.93], [-4.0, 5.49, 10.11], [-6.0, 3.63, 12.71], [-4.0, 1.19, 12.89], [-4.0, 5.49, 12.89], [-6.0, 7.36, 13.07], [-4.0, 5.49, 15.63], [-6.0, 3.04, 15.81], [-6.0, 7.35, 15.81], [-4.0, 0.6, 16.0], [-6.0, 7.34, 18.55], [-4.0, 4.9, 18.74], [-4.0, 0.59, 18.74], [-6.0, 2.46, 18.92], [-4.0, 0.58, 21.49], [-6.0, 6.78, 21.68], [-5.98, 2.49, 21.7], [-3.97, 4.37, 21.68], [-5.84, 2.54, 24.34], [-7.97, 0.18, 24.54], [-3.89, 4.6, 24.41], [-5.97, 6.24, 24.79], [-2.0, 8.48, 6.82], [-11.99, 6.0, 6.83], [-12.0, 1.61, 7.21], [-2.0, 3.52, 7.18], [-12.0, 1.72, 9.86], [-2.0, 7.89, 9.93], [-2.0, 3.64, 9.93], [-0.0, 5.49, 10.11], [-2.0, 3.63, 12.71], [-0.0, 1.19, 12.89], [-0.0, 5.49, 12.89], [-2.0, 7.36, 13.07], [-0.0, 5.49, 15.63], [-2.0, 3.04, 15.81], [-2.0, 7.35, 15.81], [-0.0, 0.6, 16.0], [-2.0, 7.34, 18.55], [-0.0, 4.9, 18.74], [-0.0, 0.59, 18.74], [-2.0, 2.46, 18.92], [-11.98, 0.6, 21.5], [-1.96, 6.78, 21.58], [-2.02, 2.45, 21.72], [-11.99, 4.29, 21.87], [-2.14, 2.51, 24.53], [-4.04, 0.03, 24.84], [-0.12, 4.35, 24.7], [-1.85, 6.35, 24.52], [-10.0, 8.48, 6.82], [-7.99, 6.0, 6.83], [-8.0, 1.61, 7.21], [-10.0, 3.52, 7.18], [-8.0, 1.72, 9.86], [-10.0, 7.89, 9.93], [-10.0, 3.64, 9.93], [-8.0, 5.49, 10.11], [-10.0, 3.63, 12.71], [-8.0, 1.19, 12.89], [-8.0, 5.49, 12.89], [-10.0, 7.36, 13.07], [-8.0, 5.49, 15.63], [-10.0, 3.04, 15.81], [-10.0, 7.35, 15.81], [-8.0, 0.6, 16.0], [-10.0, 7.34, 18.55], [-8.0, 4.9, 18.74], [-8.0, 0.59, 18.74], [-10.0, 2.46, 18.92], [-8.01, 0.58, 21.5], [-10.05, 6.76, 21.84], [-10.0, 2.49, 21.7], [-8.03, 4.35, 21.88], [-10.05, 2.47, 24.55], [-11.96, 0.1, 24.66], [-7.86, 4.35, 24.72], [-10.09, 6.24, 25.13], [-8.01, 3.24, 44.38], [-11.5, 4.34, 44.32], [-10.09, 1.86, 44.23], [-6.13, 2.65, 43.96], [-7.99, 5.36, 43.9], [-5.89, 0.62, 43.87], [-8.57, 0.51, 42.91], [-9.02, 2.47, 42.57], [-6.95, 8.06, 42.5], [-8.94, 4.54, 42.22], [-6.94, 2.6, 42.16], [-11.01, 3.11, 42.15], [-6.15, 0.49, 40.71], [-9.23, 1.64, 40.65], [-8.16, 7.74, 40.58], [-8.19, 5.6, 40.42], [-6.1, 2.62, 40.28], [-7.75, 3.76, 39.77], [-10.55, 3.51, 39.37], [-7.07, 8.3, 38.8], [-9.0, 2.46, 38.66], [-6.99, 1.74, 38.53], [-9.02, 5.68, 38.47], [-9.07, 0.38, 38.45], [-8.22, 3.46, 36.98], [-11.29, 4.61, 36.95], [-10.25, 2.12, 36.9], [-6.24, 2.83, 36.75], [-8.2, 5.6, 36.62], [-5.82, 1.01, 36.05], [-8.63, 0.75, 35.67], [-9.15, 2.67, 35.1], [-7.08, 8.32, 34.96], [-9.07, 4.73, 34.83], [-7.1, 2.93, 34.77], [-11.15, 3.37, 34.74], [-6.3, 0.71, 33.28], [-9.37, 1.85, 33.25], [-8.33, 7.98, 33.2], [-8.33, 5.82, 33.05], [-6.28, 2.84, 32.92], [-7.94, 3.97, 32.38], [-10.82, 3.66, 31.75], [-7.24, 8.51, 31.44], [-9.13, 2.72, 31.22], [-7.09, 1.92, 31.23], [-9.25, 5.73, 31.05], [-9.24, 0.69, 30.91], [-8.2, 3.45, 29.55], [-7.54, 7.56, 29.67], [-10.5, 2.41, 29.11], [-6.26, 2.91, 29.45], [-8.35, 5.55, 29.22], [-6.29, 1.05, 28.67], [-8.99, 0.89, 27.67], [-9.68, 2.91, 27.17], [-7.43, 8.19, 27.85], [-9.68, 4.75, 27.99], [-7.95, 3.38, 26.58], [-11.68, 4.06, 26.87], [-0.01, 0.37, 44.38], [-3.5, 1.47, 44.32], [-2.09, 7.6, 44.23], [-10.13, 8.4, 43.96], [-11.99, 2.48, 43.9], [-9.89, 6.36, 43.87], [-0.57, 6.25, 42.91], [-1.02, 8.21, 42.57], [-10.95, 5.19, 42.5], [-0.94, 1.67, 42.22], [-10.94, 8.34, 42.16], [-3.01, 0.24, 42.15], [-10.15, 6.23, 40.71], [-1.24, 7.38, 40.65], [-0.16, 4.87, 40.58], [-0.19, 2.73, 40.42], [-10.1, 8.36, 40.28], [-11.75, 0.88, 39.77], [-2.55, 0.64, 39.37], [-11.07, 5.42, 38.8], [-1.0, 8.21, 38.66], [-10.99, 7.49, 38.53], [-1.02, 2.81, 38.47], [-1.07, 6.12, 38.45], [-0.22, 0.59, 36.98], [-3.29, 1.74, 36.95], [-2.25, 7.87, 36.9], [-10.24, 8.57, 36.75], [-0.2, 2.73, 36.62], [-9.82, 6.75, 36.05], [-0.63, 6.5, 35.67], [-1.16, 8.41, 35.1], [-11.08, 5.45, 34.96], [-1.07, 1.86, 34.83], [-11.1, 0.06, 34.77], [-3.15, 0.5, 34.74], [-10.3, 6.45, 33.28], [-1.37, 7.6, 33.25], [-0.33, 5.11, 33.2], [-0.33, 2.95, 33.05], [-10.28, 8.59, 32.92], [-11.9, 1.12, 32.38], [-2.75, 0.88, 31.93], [-11.26, 5.67, 31.41], [-1.16, 8.48, 31.32], [-11.12, 7.72, 31.09], [-1.24, 2.96, 30.99], [-1.25, 6.42, 31.12], [-0.39, 0.83, 29.6], [-11.91, 5.1, 29.46], [-2.47, 8.1, 29.61], [-10.43, 0.26, 29.17], [-0.44, 3.09, 29.12], [-9.79, 7.04, 28.66], [-1.29, 6.6, 27.78], [-1.44, 0.11, 27.93], [-11.21, 6.05, 27.51], [-1.31, 2.11, 27.58], [-11.52, 8.34, 27.4], [-3.36, 0.7, 27.34], [-4.01, 6.11, 44.38], [-7.5, 7.21, 44.32], [-6.09, 4.73, 44.23], [-2.13, 5.52, 43.96], [-3.99, 8.23, 43.9], [-1.89, 3.49, 43.87], [-4.57, 3.38, 42.91], [-5.02, 5.34, 42.57], [-2.95, 2.32, 42.5], [-4.94, 7.41, 42.22], [-2.94, 5.47, 42.16], [-7.01, 5.98, 42.15], [-2.15, 3.36, 40.71], [-5.24, 4.51, 40.65], [-4.16, 2.0, 40.58], [-4.19, 8.47, 40.42], [-2.1, 5.49, 40.28], [-3.75, 6.63, 39.77], [-6.55, 6.38, 39.37], [-3.07, 2.55, 38.8], [-5.0, 5.33, 38.66], [-2.99, 4.61, 38.53], [-5.02, 8.56, 38.47], [-5.07, 3.25, 38.45], [-4.22, 6.34, 36.98], [-7.29, 7.48, 36.95], [-6.25, 4.99, 36.9], [-2.24, 5.7, 36.75], [-4.2, 8.47, 36.62], [-1.82, 3.88, 36.05], [-4.63, 3.62, 35.67], [-5.15, 5.54, 35.1], [-3.08, 2.58, 34.96], [-5.07, 7.6, 34.83], [-3.1, 5.8, 34.77], [-7.15, 6.24, 34.74], [-2.3, 3.58, 33.28], [-5.37, 4.73, 33.25], [-4.33, 2.24, 33.2], [-4.33, 0.08, 33.05], [-2.28, 5.72, 32.92], [-3.89, 6.88, 32.34], [-6.74, 6.55, 31.95], [-3.26, 2.78, 31.38], [-5.13, 5.61, 31.22], [-3.14, 4.85, 31.18], [-5.21, 8.57, 30.98], [-5.24, 3.53, 31.1], [-4.21, 6.33, 29.21], [-3.87, 2.03, 29.5], [-6.31, 5.12, 29.48], [-2.21, 5.9, 29.41], [-4.47, 0.0, 29.03], [-2.32, 4.04, 28.74], [-5.32, 3.45, 27.79], [-5.41, 5.59, 27.53], [-3.35, 2.87, 27.5], [-5.44, 7.69, 27.46], [-3.74, 4.73, 26.57], [-7.44, 6.18, 27.41]], "relaxed_positions_A": [[-6.0, 8.48, 6.82], [-3.99, 6.0, 6.83], [-4.0, 1.61, 7.21], [-6.0, 3.52, 7.18], [-4.0, 1.72, 9.86], [-6.0, 7.89, 9.93], [-6.0, 3.64, 9.93], [-4.0, 5.49, 10.11], [-6.0, 3.63, 12.71], [-4.0, 1.19, 12.89], [-4.0, 5.49, 12.89], [-6.0, 7.36, 13.07], [-4.0, 5.49, 15.63], [-6.0, 3.04, 15.81], [-6.0, 7.35, 15.81], [-4.0, 0.6, 16.0], [-6.0, 7.34, 18.55], [-4.0, 4.9, 18.74], [-4.0, 0.59, 18.74], [-6.0, 2.46, 18.92], [-3.99, 0.59, 21.49], [-5.99, 6.78, 21.65], [-5.97, 2.48, 21.67], [-3.97, 4.34, 21.68], [-5.84, 2.52, 24.34], [-8.0, 0.14, 24.49], [-3.88, 4.59, 24.38], [-5.97, 6.19, 24.79], [-2.0, 8.48, 6.82], [-11.99, 6.0, 6.83], [-12.0, 1.61, 7.21], [-2.0, 3.52, 7.18], [-12.0, 1.72, 9.86], [-2.0, 7.89, 9.93], [-2.0, 3.64, 9.93], [-0.0, 5.49, 10.11], [-2.0, 3.63, 12.71], [0.0, 1.19, 12.89], [0.0, 5.49, 12.89], [-2.0, 7.36, 13.07], [0.0, 5.49, 15.63], [-2.0, 3.04, 15.81], [-2.0, 7.35, 15.81], [0.0, 0.6, 16.0], [-2.0, 7.34, 18.55], [0.0, 4.9, 18.74], [0.0, 0.59, 18.74], [-2.0, 2.46, 18.92], [-11.98, 0.61, 21.5], [-1.96, 6.78, 21.58], [-2.02, 2.44, 21.66], [-11.99, 4.26, 21.89], [-2.14, 2.51, 24.56], [-4.04, 0.01, 24.81], [-0.11, 4.32, 24.69], [-1.84, 6.32, 24.53], [-10.0, 8.48, 6.82], [-7.99, 6.0, 6.83], [-8.0, 1.61, 7.21], [-10.0, 3.52, 7.18], [-8.0, 1.72, 9.86], [-10.0, 7.89, 9.93], [-10.0, 3.64, 9.93], [-8.0, 5.49, 10.11], [-10.0, 3.63, 12.71], [-8.0, 1.19, 12.89], [-8.0, 5.49, 12.89], [-10.0, 7.36, 13.07], [-8.0, 5.49, 15.63], [-10.0, 3.04, 15.81], [-10.0, 7.35, 15.81], [-8.0, 0.6, 16.0], [-10.0, 7.34, 18.55], [-8.0, 4.9, 18.74], [-8.0, 0.59, 18.74], [-10.0, 2.46, 18.92], [-8.01, 0.6, 21.49], [-10.05, 6.75, 21.78], [-10.0, 2.48, 21.65], [-8.03, 4.32, 21.88], [-10.04, 2.48, 24.57], [-11.95, 0.09, 24.62], [-7.85, 4.3, 24.67], [-10.08, 6.2, 25.11], [-8.02, 3.23, 44.34], [-11.51, 4.33, 44.28], [-10.1, 1.85, 44.19], [-6.14, 2.64, 43.92], [-8.0, 5.34, 43.86], [-5.9, 0.61, 43.83], [-8.58, 0.5, 42.87], [-9.03, 2.45, 42.53], [-6.96, 8.05, 42.46], [-8.95, 4.53, 42.18], [-6.95, 2.58, 42.12], [-11.02, 3.1, 42.11], [-6.16, 0.48, 40.67], [-9.25, 1.63, 40.61], [-8.17, 7.73, 40.54], [-8.2, 5.59, 40.38], [-6.11, 2.6, 40.24], [-7.76, 3.74, 39.73], [-10.56, 3.5, 39.33], [-7.08, 8.28, 38.76], [-9.01, 2.45, 38.62], [-7.0, 1.73, 38.49], [-9.03, 5.67, 38.43], [-9.08, 0.37, 38.41], [-8.23, 3.45, 36.94], [-11.3, 4.6, 36.91], [-10.26, 2.11, 36.86], [-6.26, 2.82, 36.71], [-8.21, 5.59, 36.58], [-5.83, 1.0, 36.01], [-8.64, 0.74, 35.63], [-9.16, 2.66, 35.06], [-7.09, 8.31, 34.92], [-9.08, 4.72, 34.79], [-7.11, 2.92, 34.73], [-11.16, 3.36, 34.7], [-6.31, 0.7, 33.24], [-9.38, 1.84, 33.21], [-8.34, 7.97, 33.16], [-8.34, 5.81, 33.01], [-6.29, 2.83, 32.88], [-7.94, 3.96, 32.33], [-10.8, 3.67, 31.75], [-7.25, 8.5, 31.39], [-9.14, 2.71, 31.17], [-7.11, 1.91, 31.2], [-9.25, 5.74, 31.02], [-9.25, 0.67, 30.87], [-8.21, 3.44, 29.5], [-7.52, 7.55, 29.63], [-10.5, 2.4, 29.11], [-6.26, 2.91, 29.41], [-8.36, 5.56, 29.18], [-6.29, 1.04, 28.65], [-8.99, 0.9, 27.65], [-9.64, 2.91, 27.16], [-7.43, 8.19, 27.81], [-9.71, 4.75, 27.99], [-7.92, 3.43, 26.58], [-11.72, 4.07, 26.87], [-0.02, 0.36, 44.34], [-3.51, 1.46, 44.28], [-2.1, 7.59, 44.19], [-10.14, 8.38, 43.92], [-12.0, 2.47, 43.86], [-9.9, 6.35, 43.83], [-0.58, 6.24, 42.87], [-1.03, 8.2, 42.53], [-10.96, 5.18, 42.46], [-0.95, 1.65, 42.18], [-10.95, 8.33, 42.12], [-3.02, 0.23, 42.11], [-10.16, 6.22, 40.67], [-1.25, 7.37, 40.61], [-0.17, 4.86, 40.54], [-0.2, 2.72, 40.38], [-10.11, 8.35, 40.24], [-11.76, 0.87, 39.73], [-2.56, 0.62, 39.33], [-11.08, 5.41, 38.76], [-1.01, 8.19, 38.62], [-11.0, 7.47, 38.49], [-1.03, 2.8, 38.43], [-1.08, 6.11, 38.41], [-0.23, 0.58, 36.94], [-3.3, 1.73, 36.91], [-2.26, 7.85, 36.86], [-10.25, 8.56, 36.71], [-0.21, 2.72, 36.58], [-9.83, 6.74, 36.01], [-0.64, 6.48, 35.63], [-1.17, 8.4, 35.06], [-11.09, 5.44, 34.92], [-1.08, 1.85, 34.79], [-11.11, 0.05, 34.73], [-3.17, 0.49, 34.7], [-10.31, 6.44, 33.24], [-1.38, 7.58, 33.21], [-0.34, 5.1, 33.16], [-0.34, 2.94, 33.01], [-10.29, 8.57, 32.88], [-11.91, 1.12, 32.34], [-2.74, 0.88, 31.92], [-11.27, 5.66, 31.36], [-1.17, 8.47, 31.28], [-11.14, 7.71, 31.07], [-1.24, 2.98, 30.95], [-1.27, 6.41, 31.09], [-0.4, 0.82, 29.56], [-11.92, 5.1, 29.45], [-2.49, 8.09, 29.58], [-10.44, 0.26, 29.12], [-0.44, 3.1, 29.06], [-9.79, 7.05, 28.63], [-1.27, 6.61, 27.78], [-1.45, 0.1, 27.89], [-11.21, 6.05, 27.46], [-1.32, 2.1, 27.56], [-11.52, 8.36, 27.35], [-3.37, 0.68, 27.3], [-4.02, 6.1, 44.34], [-7.51, 7.2, 44.28], [-6.1, 4.72, 44.19], [-2.14, 5.51, 43.92], [-4.0, 8.21, 43.86], [-1.9, 3.48, 43.83], [-4.58, 3.37, 42.87], [-5.03, 5.33, 42.53], [-2.97, 2.31, 42.46], [-4.95, 7.4, 42.18], [-2.95, 5.46, 42.12], [-7.02, 5.97, 42.11], [-2.16, 3.35, 40.67], [-5.25, 4.5, 40.61], [-4.17, 1.98, 40.54], [-4.2, 8.46, 40.38], [-2.11, 5.47, 40.24], [-3.76, 6.61, 39.73], [-6.56, 6.37, 39.33], [-3.08, 2.54, 38.76], [-5.01, 5.32, 38.62], [-3.0, 4.6, 38.49], [-5.03, 8.54, 38.43], [-5.08, 3.24, 38.41], [-4.23, 6.32, 36.94], [-7.3, 7.47, 36.91], [-6.26, 4.98, 36.86], [-2.26, 5.69, 36.71], [-4.21, 8.46, 36.58], [-1.83, 3.87, 36.01], [-4.64, 3.61, 35.63], [-5.17, 5.53, 35.06], [-3.09, 2.57, 34.92], [-5.08, 7.59, 34.79], [-3.11, 5.79, 34.73], [-7.16, 6.23, 34.7], [-2.31, 3.57, 33.24], [-5.38, 4.71, 33.21], [-4.34, 2.23, 33.16], [-4.34, 0.06, 33.01], [-2.3, 5.7, 32.88], [-3.89, 6.87, 32.29], [-6.73, 6.55, 31.94], [-3.27, 2.77, 31.32], [-5.14, 5.6, 31.17], [-3.15, 4.84, 31.15], [-5.21, 8.58, 30.95], [-5.25, 3.52, 31.07], [-4.22, 6.32, 29.18], [-3.87, 2.01, 29.47], [-6.33, 5.11, 29.45], [-2.22, 5.89, 29.38], [-4.47, -0.0, 28.99], [-2.33, 4.03, 28.71], [-5.29, 3.45, 27.79], [-5.42, 5.58, 27.47], [-3.33, 2.87, 27.43], [-5.45, 7.68, 27.43], [-3.75, 4.73, 26.53], [-7.46, 6.19, 27.38]], "largest_force_eV_per_A": 0.021}, "notes_on_the_results": {"warnings": ["Alone, the slab of HfO₂ carries a field, by which its bare levels were moved 0.12 eV.", "In the slab of HfO₂, the elements' potentials have shifted from the bulk's by amounts that differ by 0.35 eV, and their mean places its edges.", "The joined cell has rearranged, moving an atom of O in HfO₂ by 1.6 Å, and another search could end elsewhere.", "The crystals have begun to react or mix, and the values include that. These atoms have lost at least half of their shortest bonds to their own crystal, and are bonded to the other: 1 O of HfO₂ (from Hf to Ho)."]}, "run_times": ["structure search with the learned potential PET-MAD and D3 (264 atoms): 597 s on 16 vCPUs (Intel Xeon).", "r²SCAN+rVV10 potentials and edges of a bulk crystal in our DFT code, 2 runs (4 to 12 atoms): 6 to 10 s each on 16 vCPUs (AMD EPYC, Intel Xeon).", "HSE06 band edges of a bulk crystal in our DFT code (4 atoms): 18 s on 16 vCPUs (AMD EPYC).", "HSE06 band edges of a bulk crystal in our DFT code (12 atoms): 11 s on 16 vCPUs (AMD EPYC).", "r²SCAN+rVV10 relaxation of a slab in our DFT code, 5 runs (84 to 264 atoms): 147 to 2,922 s each on 16 vCPUs (AMD EPYC, Intel Xeon).", "r²SCAN+rVV10 single point of a slab in our DFT code, 2 runs (264 atoms): 289 to 334 s each on 60 vCPUs (AMD EPYC, Intel Xeon).", "r²SCAN+rVV10 single point of a slab in our DFT code, 3 runs (84 to 180 atoms): 81 to 283 s each on 16 vCPUs (AMD EPYC, Intel Xeon)."]}